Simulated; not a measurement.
{"formula": "Sr3SbAs", "space_group": "Pmmn", "property": "infrared spectrum", "method": {"name": "r²SCAN+rVV10, from the harmonic vibrations at Γ and the Born charges, with the response to a field in r²SCAN", "program": "dft", "known_error": "In our tests of r²SCAN on 200 measured infrared and Raman lines of 41 crystals, half of the frequencies were within 1.6% and nine in ten within 7%, soft ones worst, but no intensity was compared with a measurement."}, "notes": ["By symmetry, the optical modes are 5Ag + B1g + 4B2g + 5B3g, seen in Raman spectra alone; 4B1u + 4B2u + 3B3u, seen in infrared spectra alone; and Au, seen in neither.", "Only a few kinds of bond are examined in naming a mode's motion, so it may also stretch others.", "The lines are at their harmonic, transverse frequencies, and a negative one is imaginary. Stability away from Γ wasn't calculated. Intensities are areas, averaged over directions and for a mole of the formula as it's written. A relative one has the largest as 100, and is null where symmetry forbids the line. Brackets give the direction of the field that is absorbed. Only the main shares of the kinetic energy are given.", "The values leave out spin–orbit coupling.", "The remaining notes are on the crystal's structure and ground state.", "Without spin–orbit coupling, a narrow gap in r²SCAN+rVV10 of a compound of Sb, Te, Hg or Tl can be too wide as well as too narrow."], "caution": "The crystal's structure or ground state is in some doubt; see the notes after the results.", "structure": {"origin_choice": 2, "cell": {"a": 4.754, "b": 7.61, "c": 9.713}, "sites": [["Sr", "2a", 0.25, 0.25, 0.0696], ["Sr", "4e", 0.25, 0.0146, 0.6615], ["Sb", "2b", 0.25, 0.75, 0.1514], ["As", "2a", 0.25, 0.25, 0.393]], "relaxed_in": "r²SCAN+rVV10", "starting_structure": "a guess, made by putting other elements into another crystal's structure, and relaxing or resizing it with learned potentials"}, "values": {"infrared_active_lines": 11, "strongest_line_cm-1": null, "as_calculated_for_the_unstable_structure": {"strongest_line_cm-1": 154, "its_intensity_km_per_mol": 284, "total_intensity_km_per_mol": 1116, "highest_polar_longitudinal_frequency_cm-1": 189, "lines": [{"frequency_cm-1": -21, "symmetry": "B2u (∥ b)", "relative_intensity": 35, "raman_active": false, "kinetic_energy": "Sr 78%, Sb 21%"}, {"frequency_cm-1": 34, "symmetry": "B3g", "relative_intensity": null, "raman_active": true, "kinetic_energy": "Sr 64%, Sb 34%"}, {"frequency_cm-1": 62, "symmetry": "B3g", "relative_intensity": null, "raman_active": true, "kinetic_energy": "Sr 75%, Sb 21%"}, {"frequency_cm-1": 69, "symmetry": "Ag", "relative_intensity": null, "raman_active": true, "kinetic_energy": "Sb 60%, Sr 31%"}, {"frequency_cm-1": 73, "symmetry": "B2g", "relative_intensity": null, "raman_active": true, "kinetic_energy": "Sb 47%, Sr 42%"}, {"frequency_cm-1": 75, "symmetry": "B3u (∥ a)", "relative_intensity": 5, "raman_active": false, "kinetic_energy": "Sr 50%, Sb 30%, As 20%", "motion": "stretches Sr–Sb"}, {"frequency_cm-1": 80, "symmetry": "B2u (∥ b)", "relative_intensity": 0, "raman_active": false, "kinetic_energy": "Sr 79%"}, {"frequency_cm-1": 83, "symmetry": "B2g", "relative_intensity": null, "raman_active": true, "kinetic_energy": "Sr 61%, As 26%", "motion": "stretches Sr–Sb"}, {"frequency_cm-1": 83, "symmetry": "B2u (∥ b)", "relative_intensity": 22, "raman_active": false, "kinetic_energy": "Sr 58%, Sb 39%", "motion": "stretches Sr–Sb"}, {"frequency_cm-1": 84, "symmetry": "Au", "relative_intensity": null, "raman_active": false, "kinetic_energy": "Sr 100%", "motion": "stretches Sr–Sb and Sr–As"}, {"frequency_cm-1": 91, "symmetry": "B1u (∥ c)", "relative_intensity": 33, "raman_active": false, "kinetic_energy": "Sb 53%, Sr 44%", "motion": "stretches Sr–Sb"}, {"frequency_cm-1": 93, "symmetry": "B3g", "relative_intensity": null, "raman_active": true, "kinetic_energy": "Sr 54%, Sb 44%", "motion": "stretches Sr–Sb"}, {"frequency_cm-1": 100, "symmetry": "B1g", "relative_intensity": null, "raman_active": true, "kinetic_energy": "Sr 100%", "motion": "stretches Sr–Sb and Sr–As"}, {"frequency_cm-1": 112, "symmetry": "B3g", "relative_intensity": null, "raman_active": true, "kinetic_energy": "Sr 94%"}, {"frequency_cm-1": 124, "symmetry": "Ag", "relative_intensity": null, "raman_active": true, "kinetic_energy": "As 50%, Sr 36%"}, {"frequency_cm-1": 128, "symmetry": "Ag", "relative_intensity": null, "raman_active": true, "kinetic_energy": "Sr 91%"}, {"frequency_cm-1": 136, "symmetry": "B2g", "relative_intensity": null, "raman_active": true, "kinetic_energy": "As 57%, Sr 37%", "motion": "stretches Sr–As"}, {"frequency_cm-1": 139, "symmetry": "B3u (∥ a)", "relative_intensity": 49, "raman_active": false, "kinetic_energy": "As 56%, Sr 41%", "motion": "stretches Sr–As"}, {"frequency_cm-1": 141, "symmetry": "Ag", "relative_intensity": null, "raman_active": true, "kinetic_energy": "Sr 75%, Sb 23%", "motion": "stretches Sr–Sb"}, {"frequency_cm-1": 148, "symmetry": "B2u (∥ b)", "relative_intensity": 72, "raman_active": false, "kinetic_energy": "As 71%, Sr 29%", "motion": "stretches Sr–As"}, {"frequency_cm-1": 148, "symmetry": "B2g", "relative_intensity": null, "raman_active": true, "kinetic_energy": "Sr 60%, Sb 33%", "motion": "stretches Sr–Sb"}, {"frequency_cm-1": 148, "symmetry": "B3u (∥ a)", "relative_intensity": 76, "raman_active": false, "kinetic_energy": "Sr 53%, Sb 40%", "motion": "stretches Sr–Sb"}, {"frequency_cm-1": 148, "symmetry": "B1u (∥ c)", "relative_intensity": 0, "raman_active": false, "kinetic_energy": "Sr 76%"}, {"frequency_cm-1": 150, "symmetry": "B3g", "relative_intensity": null, "raman_active": true, "kinetic_energy": "As 87%", "motion": "stretches Sr–As"}, {"frequency_cm-1": 154, "symmetry": "B1u (∥ c)", "relative_intensity": 100, "raman_active": false, "kinetic_energy": "As 63%, Sr 36%", "motion": "stretches Sr–As"}, {"frequency_cm-1": 169, "symmetry": "Ag", "relative_intensity": null, "raman_active": true, "kinetic_energy": "Sr 67%, As 33%", "motion": "stretches Sr–As"}, {"frequency_cm-1": 170, "symmetry": "B1u (∥ c)", "relative_intensity": 0, "raman_active": false, "kinetic_energy": "Sr 86%", "motion": "stretches Sr–As and Sr–Sb"}]}}, "ground_state": {"method": "r²SCAN+rVV10", "program": "dft", "energy_above_hull_meV_per_atom": 6, "magnetic_order": "none"}, "notes_on_the_results": {"notes": ["No line or strength counts as a value, since the structure is unstable.", "The Born charges, as means over directions and each element's atoms, are 2.12 for Sr, −3.08 for Sb and −3.29 for As. A line's dipole needn't follow from the mean Born charges, since their principal values run from 1.42 to 2.49 for Sr.", "An imaginary frequency means that in r²SCAN+rVV10 the crystal would distort along that vibration. Moving the atoms along the vibration at 21i cm⁻¹ would lower the space group to Pmn2_1.", "The remaining notes are on the crystal's structure and ground state.", "Only estimates put some other structures of this formula higher, so one may still be lower. They rest partly on a stored DFT result in the DFT code's r²SCAN, shifted by a fit to the scale of the DFT code's r²SCAN+rVV10, and partly on a structure that a learned potential relaxed, and DFT didn't."]}, "run_times": {"this_property": ["r²SCAN+rVV10 finite-difference Γ-point phonons with their ground state, 2 runs (10 atoms): 2.1 min (72 k-points) and 2.5 min (280 k-points) on 16 vCPUs (Intel Xeon).", "r²SCAN DFPT permittivity and Born charges with their ground state (10 atoms, 72 k-points, 324-point k-mesh for the density and further k-points of its own for the field's response): 2.3 min on 16 vCPUs (Intel Xeon).", "Together these used 1.9 vCPU-hours."]}}